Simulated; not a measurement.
{"reaction": "MoH2Cp2 + Si2Cl6 → MoH(SiCl3)Cp2 + SiHCl3", "what": "Silylation in the gas: H on Mo changes places with SiCl3 on the Si of Si2Cl6.", "abbreviations": {"Cp": "cyclopentadienyl, C5H5"}, "about": "One reaction of two uncharged molecules in the gas. The first is a precursor for atomic layer or chemical vapour deposition, a fragment of one or the product of its earlier exchanges, and the other a co-reactant, etchant, by-product or radical that it may meet. Such reactions run where doses overlap, and are only analogues of those on a surface. The reaction was listed by rule, so the same pair may react faster in another way, and its molecules may never have been made. Each is taken as a monomer, though some, such as BH3 and many of Al's, dimerise. Formulas show which atoms are joined, and no multiple bonds.", "method": {"program": "PySCF 2.15.1, in Gaussian basis sets with density fitting. Elements beyond Kr have scalar-relativistic core potentials, and lighter ones no relativity.", "search": "The learned potential OrbMol-v2 searched each molecule's shapes, conformers and spins. It sought the path from random guesses with the bonds half made, and by drawing the free molecules together, and followed each saddle down on both sides. Isomers of one complex are taken to interconvert freely.", "structures": "The lowest few forms of each molecule and the lowest path's saddles were relaxed in ωB97X-D3(BJ), in def2-TZVP with def2-SVP on C and H. So were that path's intermediates, and the reactants' complex and the deepest one where the potential binds them by over 34 kJ/mol, in one whole spin. That functional also gave the harmonic vibrations (by finite differences), the dipoles, the Mayer bond orders and the Hirshfeld charges, whose free atoms are spherical, spin-restricted Hartree–Fock ones.", "energies": "Single points on those structures in def2-TZVPD, with no counterpoise correction. ωB97M-V is the main method, and each molecule has the spin that is lowest in it. Open shells are unrestricted, and so is a singlet saddle, pair's complex or molecule with a partly filled d shell, where ωB97X-D3(BJ) finds that lower. Those states were tested for stability only in that functional, from which the others start. The d⁰ molecules of Cr, Ru and Os were tested too, unless a doubt says otherwise, but are taken as open shells only where all four functionals prefer that by 8 kJ/mol or more, since exact exchange favours it. Other singlet molecules are restricted and untested. r²SCAN has no exact exchange, and usually puts barriers too low. Spin–orbit coupling is left out, but for the levels of free O, OH and halogen atoms, which are from separate first-order PBE0 runs in our DFT code.", "thermal_terms": "Ideal gases at 1 bar, of rigid rotors with unscaled harmonic vibrations, each in one conformer. The entropy of modes under about 100 cm⁻¹ is damped by Grimme's formula. All the methods share these terms.", "rates": "Transition-state theory from the free reactants over each saddle, with Eckart's tunnelling. That is in series with their meeting, as hard spheres 5 Å across, and with the products' parting, by detailed balance with such a meeting (or for a single product, with its falling apart at kT/h). They're forward rates, in the limit of high pressure, with any complex in a steady state. An error of 10 kJ/mol changes one eightfold at 300 °C. The shared entropies' error can be tenfold too, and isn't in the spread."}, "known_errors": ["Against measurements on small molecules, ωB97M-V missed three of our five marks. Its reaction enthalpies are off by 7 kJ/mol on average (8%) in 27 cases with no transition metal, which passed, and by 20 (24%) in 14 with one, which missed. Its 16 rates of abstraction are off threefold on average, which passed. Its 12 other rates are off twentyfold, and their changes between like cases by 106%, which missed. The worst are its only two of transition metals: Ti(NMe2)4 with NH3 is ten million times too slow, for no known reason, and Fe(CO)4 with H2, which changes spin, 20,000 times too fast. Its 20 activation energies are off by 7 kJ/mol (42%), which missed. In that order CCSD(T), which lacks that Ti case, is off by 6%, 16%, elevenfold, eightfold and 21%. Four more cases have no calculated rate. Nearly all the rates are of silanes and germanes, and none is of Mo, W, Ru, Rh or Ir, nor of an exchange between centres, a silylation, an addition to an oxo or a transfer of O.", "In 47 random cases with a rate, most of them small, a separate search from other random starts gave one over ten times higher in 1 (2%), by 300,000 times, and over ten times lower in 2.", "DFT refines only the potential's lowest saddle for a stage, unless that fails. "], "molecules": {"MoH2Cp2": {"spin": "singlet", "reacting_bonds": ["Mo–H 1.67 Å, order 0.84"], "charges_e": ["Mo +0.35"], "dipole_D": 1.38, "symmetry_number": 2}, "Si2Cl6": {"spin": "singlet", "reacting_bonds": ["Si–Si 2.31 Å, order 0.90"], "charges_e": ["Si +0.24"], "dipole_D": 0.0, "symmetry_number": 6}, "MoH(SiCl3)Cp2": {"spin": "singlet", "reacting_bonds": ["Mo–Si 2.45 Å, order 0.93"], "charges_e": ["Mo +0.32"], "dipole_D": 6.89, "symmetry_number": 1}, "SiHCl3": {"spin": "singlet", "reacting_bonds": ["Si–H 1.47 Å, order 0.94"], "charges_e": ["Si +0.35"], "dipole_D": 0.83, "symmetry_number": 3}}, "reaction_enthalpy_at_298_K_kJ_mol": {"ωB97M-V": -96.4, "PW6B95-D3(BJ)": -94.7, "PBE0-D3(BJ)": -83.1, "r²SCAN-D4": -73.2, "range": "23.2 kJ/mol, 27% of their mean size", "signs": "agree"}, "of_which_zero_point_kJ_mol": 4.2, "reaction_entropy_at_298_K_J_mol_K": -5.2, "ωB97M-V_reaction_free_energy_at_1_bar_kJ_mol": {"100 °C": -95.0, "200 °C": -95.3, "300 °C": -95.7, "400 °C": -96.2}, "paths": [{"whole_spin": "singlet", "tries": 256, "path": "The lowest found. A lower one may exist.", "stages": [{"imaginary_mode_cm-1": "171i", "enthalpy_over_the_free_reactants_at_298_K_kJ_mol": {"ωB97M-V": 80.3, "PW6B95-D3(BJ)": 58.8, "PBE0-D3(BJ)": 60.9, "r²SCAN-D4": 76.5, "range": "21.5 kJ/mol, 31% of their mean size", "signs": "agree"}, "of_which_zero_point_kJ_mol": 3.1, "entropy_at_298_K_J_mol_K": -198.5, "parting": ["Mo–H 1.73 Å, order 0.42", "Si–Si 2.92 Å, order 0.43"], "forming": ["Mo–Si 2.56 Å, order 0.84", "Si–H 2.14 Å, order 0.28"], "charge_on_the_first_reactants_atoms_e": 0.63, "structure_Å": "Mo 0.00 0.00 0.00; C -0.35 -2.12 0.85; H -0.92 -2.31 1.76; C 1.04 -1.91 0.74; H 1.75 -1.90 1.57; C 1.36 -1.72 -0.64; H 2.36 -1.54 -1.05; C 0.17 -1.83 -1.39; H 0.09 -1.79 -2.47; C -0.91 -2.04 -0.46; H -1.96 -2.16 -0.71; C 1.81 1.40 -0.02; H 2.74 1.13 -0.53; C 1.48 1.13 1.35; H 2.11 0.62 2.07; C 0.19 1.66 1.60; H -0.35 1.63 2.55; C -0.30 2.23 0.39; H -1.26 2.71 0.26; C 0.73 2.10 -0.61; H 0.70 2.49 -1.62; H -1.67 0.31 -0.36; H -1.16 -0.07 1.16; Cl -2.38 -0.81 -3.16; Si -1.28 0.61 -2.14; Cl -1.91 2.54 -2.49; Cl 0.35 0.66 -3.55; Si -3.76 0.66 -0.59; Cl -3.82 2.04 1.01; Cl -5.46 1.11 -1.70; Cl -4.27 -1.15 0.39"}], "lowest_complexes_found": [{"what": "the products' complex", "enthalpy_over_the_free_reactants_at_298_K_kJ_mol": {"ωB97M-V": -121.6, "PW6B95-D3(BJ)": -121.5, "PBE0-D3(BJ)": -108.8, "r²SCAN-D4": -92.8, "range": "28.8 kJ/mol, 26% of their mean size", "signs": "agree"}, "entropy_at_298_K_J_mol_K": -171.3, "parting": ["Mo–H 4.02 Å, order 0.00", "Si–Si 4.58 Å, order 0.00"], "forming": ["Mo–Si 2.45 Å, order 0.95", "Si–H 1.46 Å, order 0.94"], "charge_on_the_first_reactants_atoms_e": 0.23}, {"what": "the reactants' complex", "enthalpy_over_the_free_reactants_at_298_K_kJ_mol": {"ωB97M-V": -24.1, "PW6B95-D3(BJ)": -26.5, "PBE0-D3(BJ)": -20.7, "r²SCAN-D4": -13.4, "range": "13.1 kJ/mol, 62% of their mean size", "signs": "agree"}, "entropy_at_298_K_J_mol_K": -171.1, "parting": ["Mo–H 1.69 Å, order 0.80", "Si–Si 2.34 Å, order 0.89"], "forming": ["Mo–Si 4.54 Å, order 0.00", "Si–H 3.03 Å, order 0.03"], "charge_on_the_first_reactants_atoms_e": -0.05}]}], "rates": {"°C": [100, 200, 300, 400], "log10_rate_constant_cm3_per_molecule_and_s": {"ωB97M-V": [-28.1, -25.6, -23.9, -22.7], "PW6B95-D3(BJ)": [-25.1, -23.2, -21.9, -21.0], "PBE0-D3(BJ)": [-25.4, -23.4, -22.1, -21.2], "r²SCAN-D4": [-27.5, -25.1, -23.6, -22.4], "range": [3.0, 2.4, 2.0, 1.7]}, "ωB97M-V_log10_chance_per_collision": [-18.4, -15.9, -14.3, -13.1], "ωB97M-V_limited_at_300_°C_by": "a saddle", "ωB97M-V_tunnelling_factor_at_the_highest_saddle": [1.0, 1.0, 1.0, 1.0]}, "doubts": ["Some of these results are doubtful; see the notes after them."], "notes_on_the_results": {"doubts": ["On the potential the singlet saddle's descent towards the reactants stops in a strained form, about 42 kJ/mol over them. The way between the two wasn't sought, so the barrier may be higher."]}, "run_times": ["search over shapes, conformers and spins, with the learned potential OrbMol-v2, 3 runs (5 to 23 atoms): 15 to 127 s each on 4 vCPUs (AMD EPYC, Intel Xeon).", "ωB97X-D3(BJ) relaxations and vibrations, and single points in four functionals, in PySCF, 3 runs (5 to 23 atoms): 83 to 2,501 s each on 8 vCPUs (AMD EPYC, Intel Xeon).", "search over shapes, conformers and spins, with the learned potential OrbMol-v2 (26 atoms): 237 s on 16 vCPUs (AMD EPYC).", "ωB97X-D3(BJ) relaxations and vibrations, and single points in four functionals, in PySCF (26 atoms): 7,877 s on 16 vCPUs (Intel Xeon).", "search for a reaction's path, with the learned potential OrbMol-v2, 2 runs (31 atoms): 2,177 to 2,288 s each on 16 vCPUs (AMD EPYC).", "ωB97X-D3(BJ) saddle search and vibrations, and single points in four functionals, in PySCF (31 atoms): 10,233 s on 32 vCPUs (AMD EPYC).", "ωB97X-D3(BJ) relaxation of a complex, its vibrations, and single points in four functionals, in PySCF, 2 runs (31 atoms): 12,673 to 12,841 s each on 32 vCPUs (AMD EPYC)."]}